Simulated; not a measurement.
{"property": "how strain changes a point defect's energies", "host": "wurtzite ZnO", "formula": "ZnO", "defect": "N on a site of O paired with an interstitial Zn", "symbol": "N_O–Zn_i", "method": "Plane-wave PAW DFT, in a supercell of 300 sites with one k-point at Γ, Gaussian smearing of 0.01 eV and no symmetry, at 0 K and without vibrations, dispersion or spin–orbit coupling. Each charge starts from its own lowest site, structure and spin, which a search of many sites, rebonded shapes and random moves had found in r²SCAN and HSE06, without strain and with an older build. HSE06 relaxed the atoms to 0.005 eV/Å without strain, and to 0.01 at each strain of the series. DD-r²SCAN, r²SCAN and HSEsol each moved the atoms again, without strain. Each method has its own lattice and elastic constants, and its cutoff's middle is 510 eV in HSE06, 570 eV in DD-r²SCAN, 570 eV in r²SCAN and 570 eV in HSEsol. DD-r²SCAN is a dielectric-dependent global hybrid on r²SCAN, whose 23.1% of exact exchange is the inverse of r²SCAN's optical permittivity. Each relaxed cell was searched for lower electronic states, with an open shell's net spin held. A strained one starts from the unstrained structure and magnetic order, so another form may come lower under strain. Dipoles come from the stress less the perfect supercell's, averaged over the defect's own symmetry. Charged formation energies have Kumagai and Oba's correction, with r²SCAN's static permittivity and its slope in the strain. Their dipoles take the band edge's own slope, in place of the program's estimated offset.", "known_error": "Against measurements, and as a share of their mean size, HSE06 missed the volumes of 12 dopants in Si, Ge, GaAs and diamond by 20% on average, the pressure shifts of 16 levels in Si, Ge, GaAs and InP by 19%, and the traceless dipoles of 6 defects in Si and diamond by 26%, with every clear sign right. Most of those levels' shifts are largely the band's own. No other host was checked, and so no oxide or nitride.", "definitions": "Strain and stress are positive in tension. The conventional cell's a lies along x and its b in the plane of x and y, and tensors are listed as xx, yy, zz, yz, xz and xy. The elastic dipole is minus the formation energy's slope in the strain, with the atoms' chemical potentials fixed. The relaxation volume is that energy's slope in the pressure, where 1 Å³ is 6.24 meV/GPa. It's the crystal's change of volume at a fixed number of sites. An atom's listed neighbours are only its nearest, and may leave out bonds that are over about a tenth longer. A charged defect's values depend on where its electrons go, and have the Fermi level tied to the valence band's top unless they name the conduction band. Where a strain splits either edge, dipoles and slopes take its mean, while the series takes the highest valence state and the lowest conduction one. Under biaxial strain the crystal is a film on the named plane with a free face, and under uniaxial stress a bar along the named direction with free sides, both by linear elasticity. Slopes are for the printed orientation under each equivalent plane or direction. The series takes at each sign the one that lowers the energy most, as if the defect could turn. Each charge is oriented and turned by itself, so the difference of two charges' printed slopes needn't be a level's. The values hold only for the printed form and its copies under the host's symmetry. Any form on an unlike site or along an unlike bond (basal instead of along c, or the reverse) wasn't strained, though it can lie close in energy and have slopes of the other sign.", "notes": ["r²SCAN has no value for the charge +2, since a carrier spread over the supercell."], "host_crystal": {"space_group": "P6_3mc", "a_b_c_Å": {"HSE06": [3.249, 3.249, 5.221], "DD-r²SCAN": [3.226, 3.226, 5.176], "r²SCAN": [3.236, 3.236, 5.211], "HSEsol": [3.215, 3.215, 5.167]}, "volume_per_atom_Å3": {"HSE06": 11.94, "DD-r²SCAN": 11.66, "r²SCAN": 11.81, "HSEsol": 11.57}, "bulk_modulus_GPa": {"HSE06": 145, "DD-r²SCAN": 158, "r²SCAN": 150, "HSEsol": 158}, "elastic_constants_in_HSE06_GPa": {"C11": 213, "C12": 121, "C13": 105, "C33": 219, "C44": 43, "C66": 46}, "band_gap_eV": {"HSE06": 2.52, "DD-r²SCAN": 3.41, "r²SCAN": 1.26, "HSEsol": 2.48}, "gap_under_pressure_meV_per_GPa": {"HSE06": 16.1, "DD-r²SCAN": 15.4, "r²SCAN": 10.3, "HSEsol": 14.6}, "dipole_to_add_per_unit_charge_for_the_conduction_band_in_HSE06_eV": [1.6, 1.6, 3.6, 0.0, 0.0, 0.0]}, "states": [{"charge": 2, "net_spin_μB": 1, "structure_in_HSE06": {"point_group_within_0.04_Å": "1", "in_words": "One N has 4 Zn at 1.97 to 2.11 Å and 1 Zn at 2.26 Å, and lies 0.22 Å from a site of O, which in the perfect crystal has 4 neighbours at a mean 1.98 Å. One Zn lies between the sites, with 1 O at 1.92 Å, 1 N at 2.11 Å, 3 O at 2.14 to 2.28 Å and 5 Zn at 2.50 to 2.66 Å. One Zn lies between the sites, with 1 O at 1.86 Å, 1 N at 1.97 Å, 1 O at 2.01 Å, 1 O at 2.18 Å, 1 Zn at 2.50 Å and 1 Zn at 2.67 Å. A site of Zn, which in the perfect crystal has 4 neighbours at a mean 1.98 Å, is empty, with 1 N at 1.86 Å, 1 O at 1.96 Å and 2 O at 2.20 to 2.24 Å from its middle. The largest moments, in μB, are 0.66 on N.", "nearest_atoms_Å": ["Zn 0.61 0.79 1.04", "Zn -0.87 -0.08 -0.78", "N 0.94 -0.74 -0.37", "O -2.48 -0.99 -0.64", "O -0.60 0.08 2.35", "O -0.62 1.89 -0.48", "Zn 2.80 0.00 0.07", "Zn 0.98 -2.78 0.11", "O 0.91 2.68 2.00", "O -0.72 0.01 -2.95", "Zn 1.00 -0.97 -2.62", "O 2.49 0.07 2.10", "Zn 1.03 3.03 -0.03", "Zn 0.98 -1.03 2.94", "Zn -0.80 1.99 2.95", "Zn -2.51 -1.01 -2.67"]}, "Bader_charges_and_volumes_in_HSE06": "N -1.20 e and 13.8 Å³; Zn +1.23 e and 8.9 Å³; Zn +1.22 e and 10.4 Å³; the perfect host's O -1.31 e and 13.4 Å³; the perfect host's Zn +1.31 e and 10.4 Å³", "elastic_dipole_eV": {"HSE06": [17.8, 15.7, 13.1, 0.1, 0.3, 0.2], "DD-r²SCAN": [18.5, 16.8, 13.3, 0.2, 0.2, 0.2], "HSEsol": [18.1, 15.7, 13.2, 0.2, 0.1, 0.1]}, "relaxation_volume_Å3": {"HSE06": 17.1, "DD-r²SCAN": 16.3, "HSEsol": 15.9}, "relaxation_volume_with_the_Fermi_level_at_the_conduction_band_Å3": {"HSE06": 22.2, "DD-r²SCAN": 21.2, "HSEsol": 20.5}, "slopes_of_the_formation_energy": {"meV_per_%_of_biaxial_strain": {"(0 0 1)": {"HSE06": -210, "DD-r²SCAN": -217, "HSEsol": -204}}, "meV_per_%_of_strain_under_uniaxial_stress": {"[1 0 0]": {"HSE06": -75, "DD-r²SCAN": -72, "HSEsol": -74}, "[1 1 0]": {"HSE06": -54, "DD-r²SCAN": -55, "HSEsol": -48}, "[0 1 0]": {"HSE06": -49, "DD-r²SCAN": -51, "HSEsol": -46}}}}, {"charge": 1, "net_spin_μB": 0, "structure_in_HSE06": {"point_group_within_0.1_Å": "1", "in_words": "One N has 5 Zn at 1.95 to 2.03 Å, and lies 0.16 Å from a site of O, which in the perfect crystal has 4 neighbours at a mean 1.98 Å. One Zn lies between the sites, with 1 O at 1.87 Å, 1 N at 1.95 Å, 1 O at 2.03 Å, 1 O at 2.23 Å, 1 Zn at 2.44 Å and 2 Zn at 2.66 Å. One Zn lies between the sites, with 1 O at 1.92 Å, 1 N at 2.03 Å, 1 O at 2.20 Å and 4 Zn at 2.44 to 2.61 Å. A site of Zn, which in the perfect crystal has 4 neighbours at a mean 1.98 Å, is empty, with 1 N at 1.89 Å, 1 O at 1.96 Å and 2 O at 2.22 to 2.30 Å from its middle. The host's other largest moves are O by 0.32 Å.", "nearest_atoms_Å": ["N 0.15 1.16 -0.42", "Zn 0.47 -0.72 -0.77", "Zn -0.88 0.20 1.04", "O 2.06 -1.71 -0.64", "O 0.19 -0.59 2.42", "O -1.36 -1.55 -0.49", "Zn 1.79 2.11 0.16", "Zn -1.41 2.35 -0.06", "Zn 0.22 1.33 -2.44", "O -1.33 2.08 2.10", "O 0.29 -0.69 -2.99", "Zn 0.38 1.36 2.98", "Zn -3.11 -0.65 0.00", "Zn 2.05 -1.69 -2.68"]}, "Bader_charges_and_volumes_in_HSE06": "N -1.55 e and 13.4 Å³; Zn +1.19 e and 10.4 Å³; Zn +1.19 e and 9.2 Å³", "elastic_dipole_eV": {"HSE06": [11.9, 12.6, 12.5, 0.5, 1.2, -1.6], "DD-r²SCAN": [12.5, 13.2, 12.6, 0.5, 1.3, -1.6], "r²SCAN": [12.4, 13.1, 13.0, 0.5, 1.1, -1.6], "HSEsol": [12.4, 13.0, 12.6, 0.5, 1.2, -1.7]}, "relaxation_volume_Å3": {"HSE06": 13.6, "DD-r²SCAN": 12.9, "r²SCAN": 13.7, "HSEsol": 12.9}, "relaxation_volume_with_the_Fermi_level_at_the_conduction_band_Å3": {"HSE06": 16.2, "DD-r²SCAN": 15.4, "r²SCAN": 15.3, "HSEsol": 15.2}, "slopes_of_the_formation_energy": {"meV_per_%_of_biaxial_strain": {"(0 0 1)": {"HSE06": -125, "DD-r²SCAN": -127, "r²SCAN": -122, "HSEsol": -127}}, "meV_per_%_of_strain_under_uniaxial_stress": {"[1 0 0]": {"HSE06": -30, "DD-r²SCAN": -30, "r²SCAN": -27, "HSEsol": -30}, "[1 1 0]": {"HSE06": -18, "DD-r²SCAN": -17, "r²SCAN": -14, "HSEsol": -16}, "[0 1 0]": {"HSE06": -58, "DD-r²SCAN": -58, "r²SCAN": -55, "HSEsol": -58}}}}], "levels": [{"transition": "(+2/+1)", "above_the_valence_band_eV": {"HSE06": 0.16, "DD-r²SCAN": 0.64, "HSEsol": 0.05}, "growth_of_its_distance_from_the_valence_band_meV_per_GPa": {"HSE06": -22, "DD-r²SCAN": -21, "HSEsol": -19}, "growth_of_its_distance_from_the_conduction_band_meV_per_GPa": {"HSE06": 38, "DD-r²SCAN": 37, "HSEsol": 33}}], "agreement_of_the_methods": "Each of the defect's volumes and slopes has 3 to 4 methods. Of the 14 that aren't close to zero, they agree on every sign, and their range is a median 7% of the largest size. They agree on the order of the charges' volumes.", "series_in_HSE06": {"hydrostatic_pressure": {"volume_change_%": [-1.5, 0.0, 1.5], "pressure_GPa": [2.25, 0.0, -2.1], "band_gap_eV": [2.559, 2.524, 2.489], "charge_+2": {"change_in_formation_energy_meV": [229, 0, -234], "the_same_at_the_conduction_band_meV": [299, 0, -304], "mean_distance_from_N_to_its_4_nearest_Zn_Å": [2.05, 2.056, 2.046], "mean_distance_from_Zn_to_its_2_nearest_O_Å": [1.974, 1.982, 1.992]}, "charge_+1": {"change_in_formation_energy_meV": [186, 0, -182], "the_same_at_the_conduction_band_meV": [221, 0, -217], "mean_distance_from_N_to_its_5_nearest_Zn_Å": [1.986, 1.994, 2.001], "mean_distance_from_Zn_to_its_2_nearest_O_Å": [1.943, 1.949, 1.95], "mean_distance_from_Zn_to_its_1_nearest_O_Å": [1.915, 1.915, 1.913]}, "(+2/+1)_above_the_valence_band_eV": [0.121, 0.165, 0.216]}, "biaxial_strain_on_(0 0 1)": {"strain_%": [-2.0, -1.0, 0.0, 1.0, 2.0], "stress_GPa": [-4.88, -2.39, 0.0, 2.27, 4.43], "volume_change_per_unit_strain": 1.04, "band_gap_eV": [2.508, 2.519, 2.524, 2.523, 2.516], "rise_of_the_valence_top_beyond_its_mean_slope_meV": [2, 1, 0, 1, 3], "charge_+2": {"change_in_formation_energy_meV": [390, 203, 0, -217, -437], "the_same_at_the_conduction_band_meV": [358, 193, 0, -219, -454], "mean_distance_from_N_to_its_4_nearest_Zn_Å": [2.054, 2.059, 2.056, 2.056, 2.062], "mean_distance_from_Zn_to_its_2_nearest_O_Å": [1.967, 1.974, 1.982, 1.992, 2.002]}, "charge_+1": {"change_in_formation_energy_meV": [249, 125, 0, -125, -250], "the_same_at_the_conduction_band_meV": [233, 120, 0, -126, -258], "mean_distance_from_N_to_its_5_nearest_Zn_Å": [1.982, 1.988, 1.994, 2.001, 2.008], "mean_distance_from_Zn_to_its_2_nearest_O_Å": [1.916, 1.932, 1.949, 1.971, 1.995], "mean_distance_from_Zn_to_its_1_nearest_O_Å": [1.898, 1.906, 1.915, 1.922, 1.929]}, "(+2/+1)_above_the_valence_band_eV": [0.024, 0.087, 0.165, 0.256, 0.352]}, "uniaxial_stress_along_[1 0 0]_unless_another_is_named": {"strain_%": [-1.0, 0.0, 1.0], "stress_GPa": [-1.33, 0.0, 1.3], "volume_change_per_unit_strain": 0.29, "band_gap_eV": [2.506, 2.524, 2.507], "rise_of_the_valence_top_beyond_its_mean_slope_meV": [17, 0, 16], "charge_+2": {"direction": ["[0 1 0]", null, "[1 0 0]"], "change_in_formation_energy_meV": [81, 0, -43], "the_same_at_the_conduction_band_meV": [45, 0, -77], "mean_distance_from_N_to_its_4_nearest_Zn_Å": [2.057, 2.056, 2.059], "mean_distance_from_Zn_to_its_2_nearest_O_Å": [1.981, 1.982, 1.98]}, "charge_+1": {"direction": ["[1 1 0]", null, "[0 1 0]"], "change_in_formation_energy_meV": [34, 0, -42], "the_same_at_the_conduction_band_meV": [16, 0, -59], "mean_distance_from_N_to_its_5_nearest_Zn_Å": [1.992, 1.994, 1.995], "mean_distance_from_Zn_to_its_2_nearest_O_Å": [1.947, 1.949, 1.951], "mean_distance_from_Zn_to_its_1_nearest_O_Å": [1.915, 1.915, 1.923]}, "(+2/+1)_above_the_valence_band_eV": [0.118, 0.165, 0.165]}}, "run_times": ["HSE06 relaxation and search for lower states of the perfect supercell, in the DFT code (300 atoms): 42 s on one H200.", "HSE06 relaxation and search for lower states, in the DFT code, 2 runs (301 atoms): 50 to 66 s each on one H100.", "HSE06 relaxations and searches for lower states under strain of the perfect supercell, in the DFT code, 5 runs (300 atoms): 83 to 149 s each on one H200.", "HSE06 relaxations and searches for lower states under strain, in the DFT code, 2 runs (301 atoms): 338 to 492 s each on one H100.", "DD-r²SCAN relaxation and search for lower states of the perfect supercell, in the DFT code (300 atoms): 66 s on one H200.", "DD-r²SCAN relaxation and search for lower states, in the DFT code, 2 runs (301 atoms): 68 to 100 s each on one H100.", "r²SCAN relaxation and search for lower states of the perfect supercell, in the DFT code (300 atoms): 86 s on 32 vCPUs (AMD EPYC).", "r²SCAN relaxation and search for lower states, in the DFT code, 2 runs (301 atoms): 157 to 330 s each on 32 vCPUs (AMD EPYC 9755).", "HSEsol relaxation and search for lower states of the perfect supercell, in the DFT code (300 atoms): 69 s on one H100.", "HSEsol relaxation and search for lower states, in the DFT code, 2 runs (301 atoms): 68 to 87 s each on one H100."]}